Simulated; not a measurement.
{"material": "Fm-3m Ba₂MgWO₆(110) on Pm-3m Na₃OCl(110)", "family": "junctions of semiconductors and insulators", "design": {"substrate": "Na3OCl", "film": "Ba2MgWO6", "fit": 1}, "method": "One abrupt interface between two stoichiometric slabs in vacuum, at 0 K, with the film strained to the substrate. Indices are on the axes of each space group's standard setting. Each crystal was relaxed beforehand in r²SCAN+rVV10 in VASP. The learned potential PET-MAD ranked its faces and endings, and with D3 chose the arrangement, and but for magnetic metals and some other magnets set the film's thinning and inner displacements and each slab's far face, which DFT holds as they are. r²SCAN+rVV10 in our DFT code (PAW, 480 eV, dipole correction) relaxed up to 6 Å on each side of the interface, and the same atoms of each slab alone, for up to three pairs of endings. The values are those of the pair with the highest work of separation less the cost of its two cuts, which is the potential's less what the bare slabs gain in DFT. Band edges are those of the unstrained bulk crystals in HSE06, plus any spin–orbit shift from r²SCAN in VASP, lined up by the atoms' potentials in each slab's middle, and followed to the interface along any field there.", "check_against_measurements": {"summary": "The valence offsets were compared with published measurements on 103 pairs, whatever face was measured, and the conduction offsets on 40, many of them derived from measured gaps. They were 0.91 and 0.93 eV off (root mean square). Half of the valence offsets were within 0.38 eV, but 19 missed by over 1 eV, and the worst by 3.9 eV. Sorted afterwards, those with a face that is said to be made neutral by a partly filled plane, or with a warning of a field, did no better than predicting no change, and those with a gap of over 6 eV were about 1.2 eV off. The work and the dipole are unchecked. About a fifth of the library was added after this comparison: most of its magnets, ordered alloys and semimetals, every crystal of over 24 atoms, and those with Pr, Nd or a noble gas.", "properties": {"valence offset": {"bar": "missed, with a mean error in a change of 0.92 eV, against a bar of 0.35 and 1.76 for predicting no change", "least_change_taken_as_resolved": "0.95 eV"}, "conduction offset": {"bar": "missed, with a mean error in a change of 0.70 eV, against a bar of 0.35 and 1.42 for predicting no change", "least_change_taken_as_resolved": "0.95 eV"}}}, "known_limit": "Our DFT code often warns that a k-mesh, which is shifted off Γ, lacks the crystal's symmetry. For 107 bulk crystals with that warning, the HSE06 gaps were within 0.1 eV of VASP's. Its effect on the slabs is untested.", "warnings": ["Nothing tests how far the two crystals would react in time, or whether this interface could be grown. Other faces, endings or oxygen contents can give very different values."], "caution": "Some of these results are doubtful; see the notes after them.", "substrate": {"formula": "Na3OCl", "space_group": "Pm-3m", "lattice_lengths_A": [4.433, 4.433, 4.433], "face": "(110)", "cells_in_the_ending": 1, "outer_planes_before_relaxing": "Na, NaOCl at 1.6 Å (the cut goes through a plane of Na₂, and leaves it partly filled, with Na)", "on_the_relaxed_bare_face": "each element's outermost atom lies at a depth of 0.0 Å for Na, 1.0 Å for O and 1.0 Å for Cl", "hse06_gap_eV": 3.66, "r2scan_rvv10_gap_without_spin_orbit_coupling_eV": 2.75, "spin_orbit_coupling_included": false, "bare_ionisation_energy_eV": 3.74, "bare_electron_affinity_eV": 0.07}, "film": {"formula": "Ba2MgWO6", "space_group": "Fm-3m", "lattice_lengths_A": [8.076, 8.076, 8.076], "face": "(110)", "cells_in_the_ending": 1, "outer_planes_before_relaxing": "O₂, Ba₂MgWO₂ at 1.4 Å, O₄ at 2.8 Å (the cut goes through a plane of O₄, and leaves it partly filled, with O₂)", "on_the_relaxed_bare_face": "each element's outermost atom lies at a depth of 0.0 Å for O, 1.1 Å for W, 1.3 Å for Ba and 1.7 Å for Mg", "note": "The lattice lengths are the unstrained crystal's, and the bare levels the strained film's.", "hse06_gap_eV": 4.29, "r2scan_rvv10_gap_without_spin_orbit_coupling_eV": 3.31, "spin_orbit_coupling_included": true, "bare_ionisation_energy_eV": 7.12, "bare_electron_affinity_eV": 2.84}, "fit": "2 cells of Ba₂MgWO₆(110) on 3 of Na₃OCl(110), with [001] along [1-11], in 83.4 Å² and 230 atoms; the film is strained by −4.9% and −4.9% in the plane and +3.3% along its normal", "values": {"valence_offset_eV": -2.45, "conduction_offset_eV": -1.82, "work_of_separation_J_per_m2": 0.6, "shortest_distance_across_A": 2.21, "interface_dipole_eV": 0.94, "alignment": "staggered (type II), with the lower conduction edge in Ba₂MgWO₆ and the higher valence edge in Na₃OCl"}, "standard_errors": {}, "definitions": {"valence_offset_eV": "The film's valence edge less the substrate's.", "conduction_offset_eV": "The film's conduction edge less the substrate's.", "work_of_separation_J_per_m2": "The energy to part the interface into two relaxed slabs, with the film still strained.", "shortest_distance_across_A": "The shortest distance between an atom of the substrate and one of the film.", "interface_dipole_eV": "How far joining raises the film's levels against the substrate's, from where a common vacuum level puts them."}, "search": ["the learned potential PET-MAD, with D3's dispersion, relaxed 32 placings, and has a work of separation of 0.81 J/m² for this one", "Na₃OCl ends, before relaxing and in one cell of its face, in Na, NaOCl at 1.6 Å (the cut goes through a plane of Na₂, and leaves it partly filled, with Na)", "Ba₂MgWO₆ ends, before relaxing and in one cell of its face, in O₂, Ba₂MgWO₂ at 1.4 Å, O₄ at 2.8 Å (the cut goes through a plane of O₄, and leaves it partly filled, with O₂)"], "other_endings": [], "bonding": "shortest distance across 2.21 Å (O–Na, the film's atom first); contacts within 1.17 times their covalent radii and 0.7 Å of both atoms' shortest: O–Na 6.0 per nm² at 2.21–2.67 Å, Ba–Cl 2.4 per nm² at 3.07–3.17 Å, Mg–Na 1.2 per nm² at 3.52 Å", "structure": {"cell_A": [[4.433, 6.269, 0.0], [-8.865, 6.269, 0.0], [0.0, 0.0, 53.76]], "symbols": "Na Na O Cl Na Na Na O Cl Na Na Na O Cl Na Na Na O Cl Na Na Na O Cl Na Na Na O Cl Na Na Na O Cl Na Na Na O Cl Na Na Na O Cl Na Na Na O Cl Na Na Na O Cl Na Na Na O Cl Na Na Na O Cl Na Na Na O Cl Na Na Na O Cl Na Na Na O Cl Na Na Na O Cl Na Na Na O Cl Na O O Ba Ba Mg W O O O O O O Ba Ba Mg W O O O O O O Ba Ba Mg W O O O O O O Ba Ba Mg W O O O O O O Ba Ba Mg W O O O O O O Ba Ba Mg W O O O O O O Ba Ba Mg W O O O O O O Ba Ba Mg W O O O O O O Ba Ba Mg W O O O O O O Ba Ba Mg W O O O O O O Ba Ba Mg W O O O O O O Ba Ba Mg W O O O O O O Ba Ba Mg W O O O O O O Ba Ba Mg W O O O O", "substrate_atoms": 90, "positions_from_the_learned_potential_A": [[-2.21, 8.22, 6.95], [-4.43, 5.99, 7.79], [-2.21, 6.33, 7.96], [-4.43, 9.42, 7.99], [-2.21, 10.79, 9.31], [-2.22, 7.56, 9.8], [-4.43, 9.43, 11.08], [-2.21, 9.39, 11.07], [-4.44, 6.25, 11.17], [-2.22, 7.84, 12.67], [-6.65, 4.7, 12.67], [-4.43, 6.27, 14.24], [-2.22, 6.27, 14.24], [-4.43, 9.4, 14.24], [-6.65, 4.7, 15.8], [-2.22, 7.84, 15.8], [-4.43, 9.4, 17.37], [-2.22, 9.4, 17.37], [-4.43, 6.27, 17.37], [-2.22, 7.84, 18.94], [-6.65, 4.7, 18.94], [-4.43, 6.41, 20.57], [-2.2, 6.26, 20.54], [-4.43, 9.42, 20.36], [-2.12, 10.72, 21.9], [-2.2, 7.65, 22.31], [-4.4, 9.15, 23.78], [-2.16, 9.36, 23.68], [-4.39, 6.38, 23.47], [-6.45, 5.06, 24.63], [-6.64, 8.22, 6.95], [-4.43, 12.26, 7.79], [-6.65, 6.33, 7.96], [0.0, 3.15, 7.99], [2.22, 4.52, 9.31], [-6.65, 7.56, 9.8], [0.0, 3.16, 11.08], [-6.65, 9.39, 11.07], [-4.44, 12.52, 11.17], [-6.65, 7.84, 12.67], [2.22, 4.7, 12.67], [0.0, 0.0, 14.24], [-6.65, 6.27, 14.24], [0.0, 3.13, 14.24], [2.22, 4.7, 15.8], [-6.65, 7.84, 15.8], [0.0, 3.13, 17.37], [2.22, 3.13, 17.37], [0.0, 0.0, 17.37], [-6.65, 7.84, 18.94], [2.22, 4.7, 18.94], [-4.42, 12.49, 20.53], [-6.63, 6.26, 20.52], [0.02, 3.14, 20.28], [2.23, 4.48, 21.93], [-6.73, 7.7, 22.36], [-0.09, 2.69, 24.28], [2.21, 3.26, 23.76], [-4.37, 12.38, 23.28], [2.62, 5.11, 24.93], [-2.21, 1.95, 6.95], [0.0, 5.99, 7.79], [2.22, 6.33, 7.96], [-4.43, 3.15, 7.99], [-2.21, 4.52, 9.31], [2.21, 7.56, 9.8], [-4.43, 3.16, 11.08], [-2.21, 3.12, 11.07], [-0.0, 6.25, 11.17], [-2.22, 1.57, 12.67], [-2.22, 4.7, 12.67], [0.0, 6.27, 14.24], [2.22, 6.27, 14.24], [-4.43, 3.13, 14.24], [-2.22, 4.7, 15.8], [-2.22, 1.57, 15.8], [-4.43, 3.13, 17.37], [-2.22, 3.13, 17.37], [0.0, 6.27, 17.37], [-2.22, 1.57, 18.94], [-2.22, 4.7, 18.94], [-0.0, 6.27, 20.41], [2.19, 6.25, 20.52], [-0.04, 9.39, 20.23], [-2.49, 4.47, 21.89], [-2.02, 1.47, 22.18], [0.0, 8.89, 24.43], [-2.3, 3.12, 23.55], [-0.15, 5.86, 25.45], [-2.65, 4.75, 24.98], [-2.84, 2.92, 46.81], [-0.69, 1.39, 46.81], [1.6, 6.92, 45.48], [-0.7, 3.66, 45.48], [-6.2, 9.99, 45.15], [-8.42, 6.86, 45.7], [-7.28, 8.47, 45.6], [-5.12, 11.51, 45.6], [-0.63, 1.35, 44.12], [-2.91, 2.96, 44.12], [1.51, 4.54, 43.89], [-0.6, 6.03, 43.9], [-7.36, 8.34, 42.55], [-5.03, 11.64, 42.55], [-1.77, 2.15, 42.57], [0.45, 5.29, 42.47], [1.54, 6.82, 42.51], [-0.64, 3.75, 42.51], [-0.63, 6.05, 41.12], [1.53, 4.52, 41.11], [-2.91, 2.95, 40.95], [-0.62, 1.35, 40.95], [1.54, 6.83, 39.56], [-0.64, 3.75, 39.56], [-6.2, 9.99, 39.56], [-8.42, 6.85, 39.56], [-7.33, 8.4, 39.56], [-5.07, 11.58, 39.56], [-0.63, 1.35, 38.17], [-2.91, 2.95, 38.16], [1.52, 4.52, 38.0], [-0.62, 6.05, 38.0], [-7.32, 8.4, 36.61], [-5.07, 11.58, 36.61], [-1.77, 2.15, 36.61], [0.45, 5.29, 36.61], [1.53, 6.83, 36.61], [-0.63, 3.74, 36.61], [-0.63, 6.05, 35.22], [1.53, 4.52, 35.22], [-2.91, 2.95, 35.05], [-0.62, 1.35, 35.05], [1.54, 6.83, 33.66], [-0.64, 3.75, 33.66], [-6.2, 9.99, 33.66], [-8.42, 6.85, 33.66], [-7.33, 8.4, 33.66], [-5.07, 11.58, 33.66], [-0.63, 1.35, 32.27], [-2.91, 2.95, 32.27], [1.54, 4.51, 32.09], [-0.64, 6.05, 32.09], [-7.36, 8.34, 30.68], [-5.04, 11.62, 30.7], [-1.77, 2.16, 30.69], [0.45, 5.29, 30.76], [1.54, 6.83, 30.71], [-0.62, 3.74, 30.7], [-0.61, 6.03, 29.33], [1.52, 4.54, 29.33], [-2.9, 3.0, 29.15], [-0.64, 1.3, 29.07], [1.57, 6.92, 27.82], [-0.68, 3.69, 27.8], [-6.21, 9.99, 28.04], [-8.43, 6.87, 27.52], [-7.29, 8.43, 27.67], [3.68, 5.24, 27.42], [-0.63, 1.43, 26.33], [-2.86, 2.91, 26.47], [-7.27, 6.05, 46.81], [-5.12, 4.53, 46.81], [-2.83, 10.05, 45.48], [-5.13, 6.8, 45.48], [-1.77, 6.85, 45.15], [-3.98, 3.72, 45.7], [-2.84, 5.33, 45.6], [-0.69, 8.38, 45.6], [-5.06, 4.48, 44.12], [-7.34, 6.09, 44.12], [-2.93, 7.67, 43.89], [-5.04, 9.17, 43.9], [-2.93, 5.21, 42.55], [-0.6, 8.5, 42.55], [-6.2, 5.29, 42.57], [-3.98, 8.42, 42.47], [-2.89, 9.96, 42.51], [-5.07, 6.89, 42.51], [-5.06, 9.19, 41.12], [-2.91, 7.66, 41.11], [-7.34, 6.09, 40.95], [-5.05, 4.48, 40.95], [-2.89, 9.96, 39.56], [-5.07, 6.88, 39.56], [-1.77, 6.85, 39.56], [-3.98, 3.72, 39.56], [-2.9, 5.26, 39.56], [-0.63, 8.44, 39.56], [-5.06, 4.49, 38.17], [-7.34, 6.09, 38.16], [-2.91, 7.66, 38.0], [-5.05, 9.19, 38.0], [-2.89, 5.26, 36.61], [-0.64, 8.45, 36.61], [-6.2, 5.29, 36.61], [-3.98, 8.42, 36.61], [-2.9, 9.96, 36.61], [-5.07, 6.88, 36.61], [-5.06, 9.19, 35.22], [-2.91, 7.66, 35.22], [-7.34, 6.09, 35.05], [-5.05, 4.48, 35.05], [-2.89, 9.96, 33.66], [-5.07, 6.88, 33.66], [-1.77, 6.85, 33.66], [-3.98, 3.72, 33.66], [-2.9, 5.26, 33.66], [-0.63, 8.44, 33.66], [-5.06, 4.49, 32.27], [-7.34, 6.09, 32.27], [-2.9, 7.65, 32.07], [-5.07, 9.19, 32.06], [-2.92, 5.23, 30.71], [-0.61, 8.49, 30.7], [-6.21, 5.29, 30.66], [-3.98, 8.42, 30.73], [-2.89, 9.95, 30.68], [-5.09, 6.89, 30.67], [-5.02, 9.18, 29.28], [-2.93, 7.65, 29.29], [-7.39, 6.05, 29.07], [-5.06, 4.53, 29.1], [-2.85, 10.03, 27.76], [-5.13, 6.82, 27.72], [-1.73, 6.84, 28.01], [-3.99, 3.73, 27.62], [-2.86, 5.34, 27.58], [-0.7, 8.44, 27.73], [-5.05, 4.5, 26.35], [-7.27, 6.04, 26.41]], "relaxed_positions_A": [[-2.21, 8.22, 6.95], [-4.43, 5.99, 7.79], [-2.21, 6.33, 7.96], [-4.43, 9.42, 7.99], [-2.21, 10.79, 9.31], [-2.22, 7.56, 9.8], [-4.43, 9.43, 11.08], [-2.21, 9.39, 11.07], [-4.44, 6.25, 11.17], [-2.22, 7.84, 12.67], [-6.65, 4.7, 12.67], [-4.43, 6.27, 14.24], [-2.22, 6.27, 14.24], [-4.43, 9.4, 14.24], [-6.65, 4.7, 15.8], [-2.22, 7.84, 15.8], [-4.43, 9.4, 17.37], [-2.22, 9.4, 17.37], [-4.43, 6.27, 17.37], [-2.22, 7.84, 18.94], [-6.65, 4.7, 18.94], [-4.43, 6.41, 20.54], [-2.2, 6.26, 20.56], [-4.44, 9.39, 20.49], [-2.08, 10.71, 21.88], [-2.21, 7.69, 22.29], [-4.42, 9.25, 23.65], [-2.17, 9.38, 23.73], [-4.38, 6.43, 23.53], [-6.45, 5.11, 24.61], [-6.64, 8.22, 6.95], [-4.43, 12.26, 7.79], [-6.65, 6.33, 7.96], [0.0, 3.15, 7.99], [2.22, 4.52, 9.31], [-6.65, 7.56, 9.8], [0.0, 3.16, 11.08], [-6.65, 9.39, 11.07], [-4.44, 12.52, 11.17], [-6.65, 7.84, 12.67], [2.22, 4.7, 12.67], [0.0, 0.0, 14.24], [-6.65, 6.27, 14.24], [0.0, 3.13, 14.24], [2.22, 4.7, 15.8], [-6.65, 7.84, 15.8], [0.0, 3.13, 17.37], [2.22, 3.13, 17.37], [0.0, 0.0, 17.37], [-6.65, 7.84, 18.94], [2.22, 4.7, 18.94], [-4.42, 12.48, 20.53], [-6.63, 6.26, 20.54], [0.01, 3.1, 20.38], [2.14, 4.46, 21.91], [-6.73, 7.72, 22.34], [-0.09, 2.67, 24.23], [2.18, 3.29, 23.81], [-4.35, 12.41, 23.33], [2.58, 5.18, 24.86], [-2.21, 1.95, 6.95], [0.0, 5.99, 7.79], [2.22, 6.33, 7.96], [-4.43, 3.15, 7.99], [-2.21, 4.52, 9.31], [2.21, 7.56, 9.8], [-4.43, 3.16, 11.08], [-2.21, 3.12, 11.07], [-0.0, 6.25, 11.17], [-2.22, 1.57, 12.67], [-2.22, 4.7, 12.67], [0.0, 6.27, 14.24], [2.22, 6.27, 14.24], [-4.43, 3.13, 14.24], [-2.22, 4.7, 15.8], [-2.22, 1.57, 15.8], [-4.43, 3.13, 17.37], [-2.22, 3.13, 17.37], [0.0, 6.27, 17.37], [-2.22, 1.57, 18.94], [-2.22, 4.7, 18.94], [-0.01, 6.3, 20.36], [2.18, 6.23, 20.54], [-0.03, 9.37, 20.31], [-2.43, 4.46, 21.88], [-2.02, 1.52, 22.12], [0.0, 8.91, 24.35], [-2.29, 3.11, 23.58], [-0.27, 5.94, 25.6], [-2.68, 4.77, 24.94], [-2.84, 2.91, 46.82], [-0.68, 1.39, 46.83], [1.61, 6.91, 45.5], [-0.7, 3.66, 45.49], [-6.19, 9.99, 45.17], [-8.41, 6.85, 45.72], [-7.27, 8.46, 45.62], [-5.12, 11.51, 45.62], [-0.62, 1.35, 44.14], [-2.9, 2.96, 44.14], [1.51, 4.53, 43.91], [-0.6, 6.03, 43.91], [-7.36, 8.34, 42.56], [-5.03, 11.63, 42.56], [-1.76, 2.15, 42.59], [0.45, 5.29, 42.48], [1.54, 6.82, 42.53], [-0.63, 3.75, 42.52], [-0.62, 6.05, 41.13], [1.53, 4.52, 41.13], [-2.9, 2.95, 40.97], [-0.62, 1.35, 40.97], [1.55, 6.83, 39.58], [-0.64, 3.74, 39.58], [-6.2, 9.99, 39.58], [-8.41, 6.85, 39.57], [-7.33, 8.4, 39.57], [-5.06, 11.58, 39.57], [-0.62, 1.35, 38.18], [-2.9, 2.95, 38.18], [1.53, 4.52, 38.02], [-0.62, 6.05, 38.02], [-7.32, 8.39, 36.63], [-5.07, 11.58, 36.63], [-1.76, 2.15, 36.63], [0.45, 5.28, 36.63], [1.54, 6.83, 36.62], [-0.63, 3.74, 36.62], [-0.62, 6.05, 35.24], [1.53, 4.52, 35.23], [-2.9, 2.95, 35.07], [-0.62, 1.35, 35.07], [1.55, 6.83, 33.68], [-0.64, 3.74, 33.68], [-6.2, 9.99, 33.68], [-8.41, 6.85, 33.68], [-7.33, 8.4, 33.67], [-5.06, 11.58, 33.67], [-0.62, 1.35, 32.29], [-2.9, 2.95, 32.28], [1.55, 4.51, 32.12], [-0.64, 6.05, 32.12], [-7.35, 8.33, 30.67], [-5.03, 11.62, 30.7], [-1.76, 2.15, 30.69], [0.45, 5.28, 30.78], [1.54, 6.82, 30.74], [-0.62, 3.74, 30.73], [-0.61, 6.03, 29.36], [1.53, 4.54, 29.36], [-2.9, 3.0, 29.18], [-0.63, 1.3, 29.12], [1.58, 6.93, 27.84], [-0.69, 3.68, 27.79], [-6.22, 9.99, 28.06], [-8.43, 6.86, 27.55], [-7.3, 8.43, 27.71], [3.69, 5.24, 27.5], [-0.64, 1.42, 26.38], [-2.86, 2.91, 26.5], [-7.27, 6.05, 46.82], [-5.11, 4.52, 46.83], [-2.83, 10.05, 45.5], [-5.13, 6.79, 45.49], [-1.76, 6.85, 45.17], [-3.98, 3.72, 45.72], [-2.84, 5.33, 45.62], [-0.69, 8.38, 45.62], [-5.06, 4.48, 44.14], [-7.33, 6.09, 44.14], [-2.92, 7.67, 43.91], [-5.03, 9.16, 43.91], [-2.93, 5.21, 42.56], [-0.6, 8.5, 42.56], [-6.2, 5.29, 42.59], [-3.98, 8.42, 42.48], [-2.89, 9.95, 42.53], [-5.07, 6.88, 42.52], [-5.06, 9.18, 41.13], [-2.9, 7.65, 41.13], [-7.34, 6.09, 40.97], [-5.05, 4.48, 40.97], [-2.89, 9.96, 39.58], [-5.07, 6.88, 39.58], [-1.76, 6.85, 39.58], [-3.98, 3.72, 39.57], [-2.89, 5.26, 39.57], [-0.63, 8.44, 39.57], [-5.06, 4.48, 38.18], [-7.34, 6.09, 38.18], [-2.9, 7.65, 38.02], [-5.05, 9.18, 38.02], [-2.89, 5.26, 36.63], [-0.64, 8.45, 36.63], [-6.2, 5.28, 36.63], [-3.98, 8.42, 36.63], [-2.89, 9.96, 36.62], [-5.06, 6.87, 36.62], [-5.06, 9.18, 35.24], [-2.9, 7.65, 35.23], [-7.34, 6.09, 35.07], [-5.05, 4.48, 35.07], [-2.89, 9.96, 33.68], [-5.07, 6.88, 33.68], [-1.76, 6.85, 33.68], [-3.98, 3.72, 33.68], [-2.89, 5.26, 33.67], [-0.63, 8.44, 33.67], [-5.06, 4.48, 32.29], [-7.34, 6.09, 32.28], [-2.89, 7.64, 32.09], [-5.07, 9.19, 32.08], [-2.92, 5.22, 30.69], [-0.61, 8.5, 30.69], [-6.21, 5.29, 30.65], [-3.97, 8.41, 30.74], [-2.88, 9.95, 30.72], [-5.08, 6.89, 30.7], [-5.02, 9.18, 29.3], [-2.91, 7.65, 29.31], [-7.38, 6.04, 29.1], [-5.06, 4.53, 29.12], [-2.86, 10.01, 27.7], [-5.12, 6.83, 27.71], [-1.71, 6.83, 27.99], [-4.0, 3.73, 27.63], [-2.87, 5.34, 27.64], [-0.7, 8.45, 27.76], [-5.06, 4.51, 26.36], [-7.26, 6.05, 26.44]], "largest_force_eV_per_A": 0.065}, "notes_on_the_results": {"warnings": ["Na₃OCl's bare levels, and so the dipole, are those of its partly filled plane, and may be far from a real surface's. So may the line-up, where the crystals hardly bond.", "In the slab of Ba₂MgWO₆, the elements' potentials have shifted from the bulk's by amounts that differ by 0.42 eV, and their mean places its edges.", "Ba₂MgWO₆'s bare levels, and so the dipole, are those of its partly filled plane, and may be far from a real surface's. So may the line-up, where the crystals hardly bond.", "The joined cell has rearranged, moving an atom of Cl in Na₃OCl by 2.0 Å, and another search could end elsewhere.", "The crystals have begun to react or mix, and the values include that. These atoms have lost at least half of their shortest bonds to their own crystal, and are bonded to the other: 1 Cl of Na₃OCl (from Na to Ba)."]}, "run_times": ["structure search with the learned potential PET-MAD and D3 (230 atoms): 846 s on 16 vCPUs (AMD EPYC).", "r²SCAN+rVV10 potentials and edges of a bulk crystal in our DFT code, 2 runs (5 to 10 atoms): 4 to 14 s each on 16 vCPUs (AMD EPYC).", "HSE06 band edges of a bulk crystal in our DFT code, 2 runs (5 to 10 atoms): 7 to 14 s each on 16 vCPUs (AMD EPYC).", "r²SCAN+rVV10 relaxation of a slab in our DFT code, 3 runs (90 to 230 atoms): 66 to 894 s each on 16 vCPUs (AMD EPYC, Intel Xeon).", "r²SCAN+rVV10 single point of a slab in our DFT code, 3 runs (90 to 230 atoms): 21 to 608 s each on 16 vCPUs (AMD EPYC, Intel Xeon)."]}